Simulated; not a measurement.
{"formula": "Y3Pd2Sn4", "space_group": "C2/m", "property": "plasma frequency and Fermi velocity", "method": {"name": "r²SCAN", "program": "The DFT code and BoltzTraP2 26.3.1", "known_error": "In our tests on 28 metals, its plasma frequencies missed the measured ones by 13% in the median and were mostly too high, most of all in the magnets Fe and FeSn, at 1.7 and 2.6 times the measured."}, "notes": ["BoltzTraP2 interpolated the bands from 2017 irreducible k-points. The sums over the Fermi surface are at 300 K, without spin–orbit coupling. The plasma frequency is Drude's, unscreened. All electrons are taken to have one mean free path λ, which isn't calculated. Correlations that make electrons heavier are left out."], "caution": "The crystal's structure or ground state is in some doubt; see the notes after the results.", "structure": {"cell": {"a": 11.275, "b": 4.735, "c": 8.702, "beta": 111.74}, "sites": [["Y", "2a", 0, 0, 0], ["Y", "4i", 0.328, 0, 0.3466], ["Pd", "4i", 0.4485, 0, 0.7628], ["Sn", "4i", 0.0663, 0, 0.3917], ["Sn", "4i", 0.3087, 0, 0.96]], "relaxed_in": "r²SCAN", "starting_structure": "a guess, made by putting other elements into a known structure and scaling its cell"}, "values": {"plasma_frequency_eV": 3.15, "rms_fermi_velocity_1e5_m_per_s": 4.01, "resistivity_times_mean_free_path_1e-16_ohm_m2": 21.9, "lowest_plasma_frequency_eV": 2.68, "highest_plasma_frequency_eV": 3.53, "resistivity_times_mean_free_path_along_best_axis_1e-16_ohm_m2": 18.1, "resistivity_times_mean_free_path_along_worst_axis_1e-16_ohm_m2": 28.8}, "ground_state": {"method": "r²SCAN", "program": "dft", "energy_above_hull_meV_per_atom": 75, "magnetic_order": "none"}, "notes_on_the_results": {"notes": ["The plasma frequency is 3.53 eV along b, 3.17 along c and 2.68 normal to the bc plane, with a root mean square of 3.15. On their own k-mesh, these sums have 0.57 states per eV and atom at the Fermi level.", "The resistivity times λ is 18.1 × 10⁻¹⁶ Ω m² along b, 21.3 at 3° from c and 28.8 at 3° from the normal to the bc plane, with a harmonic mean of 21.9.", "The remaining notes are on the crystal's structure and ground state.", "The crystal's relaxation moved far from the starting structure."]}, "run_times": {"this_property": ["r²SCAN single point with band energies, 8 runs (9 atoms, 240 k-points): from 18 s (bands at 113 k-points) to 51 s (bands at 320 k-points) on 16 vCPUs (Intel Xeon), summing to 4.9 min.", "BoltzTraP2, band interpolation and Boltzmann transport, 4 runs (9 atoms, 4 bands): from 3 s (113 irreducible k-points) to 20 s (2,017 irreducible k-points) on 4 vCPUs (AMD EPYC), summing to 30 s.", "Together these used 80 vCPU-minutes."]}}